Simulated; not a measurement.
{"formula": "Ti4Sn(PO4)6", "space_group": "R-3", "property": "Bader charges", "method": {"name": "r²SCAN, with Bader's analysis of the density", "program": "our DFT code", "known_error": "In our tests on over 100 crystals, our DFT code's and VASP's mean charges of an element differed by 0.01 e in the median, and by about 0.3 e at most, in perchlorates, where our DFT code's match a calculation with all the electrons."}, "notes": ["Sites are numbered by element in the order of the structure's list, and are given only where an element's atoms differ by 0.05 e or more.", "A Bader charge is not an oxidation state: in a salt it's usually smaller, and in an alloy it also counts how the atoms share the space.", "Our own script averages the atoms' charges, and gives any maximum of the density on a bond between two like atoms of a non-metal or metalloid to those atoms.", "The values leave out spin–orbit coupling.", "The remaining notes are on the crystal's structure and ground state.", "The gap in r²SCAN is typically 20 to 30% too narrow, by our tests."], "structure": {"cell": {"a": 8.359, "c": 22.544}, "sites": [["Ti", "6c", 0, 0, 0.1492], ["Ti", "6c", 0, 0, 0.3555], ["Sn", "3a", 0, 0, 0], ["P", "18f", 0.0037, 0.2856, 0.7479], ["O", "18f", 0.0102, 0.1855, 0.09], ["O", "18f", 0.0118, 0.8172, 0.194], ["O", "18f", 0.0684, 0.2169, 0.4013], ["O", "18f", 0.0729, 0.2158, 0.697]], "relaxed_in": "r²SCAN", "starting_structure": "a guess, made by putting other elements into another crystal's structure, and relaxing or resizing it with learned potentials"}, "values": {"mean_charges_e": {"Ti": 2.47, "Sn": 1.61, "P": 3.91, "O": -1.46}, "charges_of_unlike_sites_e": {"O1": -1.49, "O2": -1.42, "O3": -1.43, "O4": -1.48}, "mean_basin_volumes_Å3": {"Ti": 6.8, "Sn": 20.9, "P": 2.7, "O": 15.5}}, "ground_state": {"method": "r²SCAN", "program": "our DFT code", "energy_above_hull_meV_per_atom": 0, "magnetic_order": "none"}, "notes_on_the_results": {"notes": ["The basins leave out 4% of the cell, where the density is under 0.001 electrons per bohr³."]}, "run_times": {"this_property": ["Our DFT code, r²SCAN single point with Bader charges (35 atoms, 98 k-points): 22 s on 16 vCPUs (AMD EPYC)."]}}